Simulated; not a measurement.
{"series": "Zn clusters on W(110)", "what_changes": "the number of atoms", "about": "These values are gathered from the members' own records, and the series may have further members that aren't given here. A pair of members is compared in the methods that have both. The methods disagree on it if two put it in opposite orders, each by more than any stated margin, and it's otherwise too close to tell if one is within that margin. Signs are counted likewise. A percentage is null where the mean size is within the margin. Agreement between methods doesn't show that they're right.", "quantities": [{"quantity": "heaped less flat, for the whole cluster (positive if flat is lower), in eV", "methods_and_checks": ["Slab DFT in our DFT code, on the lowest flat and heaped clusters that a search with learned potentials and DFT found. Each semilocal method relaxed those, and any hybrid's or VASP's values are single points. A positive binding is a gain. One that breaks or much stretches a bond of the slab counts as reacted, and is used only where no other was found, or where most clusters react. A cluster is heaped if an atom sits on top of others, or stands over 1.2 Å above one and clearly further from the slab, so an upright one counts. Any other is called flat, and can be tilted, puckered or even three-dimensional. Either may be a saddle. This method missed our own marks against measurements. In r²SCAN+rVV10, dimers' binding on metals had a median error of 47% (0.09 eV; always guessing the measured median gives 34%), too strong in 6 of 14, with the right sign in 10 of 11 changes over 0.1 eV. Lone atoms' binding, nearly all on metals, had a median error of 26% (0.53 eV; always guessing the measured median gives 15%), too strong in 21 of 26, with the right sign in 48 of 62 changes over 0.1 eV. Whether the flat cluster of six is the lower gave the observed wetting in 50 of 59 pairs, and wrongly said 'wets' in 9 and 'does not wet' in 0, while guessing that metals alone are wetted gets 50. No nitride, silica or passivated face was among these. The search can miss a form's lowest cluster, and the slab, its mesh or a sheet's cell can be too small. A search of twice the effort from another seed, on 25 random pairs whose surface mostly stays intact, ended over 0.1 eV lower for 8 of 129 structures and as much higher for 1 (by at most 1.2 eV, or 11% of that one's binding against free atoms). It found 6 forms that the first hadn't, and missed 3. With a denser mesh (and a metal one layer thicker) or a wider sheet, the binding per atom of 12 clusters of four against free atoms moved by at most 0.09 eV (2%). Heaped less flat moved by at most 0.11 eV (10% of its mean size), but for one case whose new search missed the lowest heap, by 2.0 eV."], "members": [{"member": "2 atoms", "r²SCAN+rVV10": 1.45, "RPBE": 0.87, "PBEsol": 1.37}, {"member": "3 atoms", "r²SCAN+rVV10": 1.4, "RPBE": 0.91, "PBEsol": 1.31}, {"member": "4 atoms", "r²SCAN+rVV10": 1.26, "RPBE": 0.82, "PBEsol": 1.14}, {"member": "5 atoms", "r²SCAN+rVV10": 1.08, "RPBE": 0.83, "PBEsol": 0.97}, {"member": "6 atoms", "note": "Its own record lists doubts.", "r²SCAN+rVV10": 1.2, "RPBE": 0.93, "PBEsol": 1.09}], "agreement": {"margin": 0.05, "all methods": {"on_each_member's_sign": {"agree": 5, "disagree": 0}, "on_each_pair's_order": {"agree": 3, "disagree": 2, "too_close_to_tell": 5}}, "RPBE against r²SCAN+rVV10": {"on_each_member's_sign": {"agree": 5, "disagree": 0}, "on_each_pair's_order": {"agree": 3, "disagree": 2, "too_close_to_tell": 5}, "mean_difference": -0.406, "mean_absolute_difference_as_percent_of_the_mean_size": 31.8, "mean_absolute_difference_in_changes_between_members_as_percent_of_their_mean_size": 93.6}, "PBEsol against r²SCAN+rVV10": {"on_each_member's_sign": {"agree": 5, "disagree": 0}, "on_each_pair's_order": {"agree": 8, "disagree": 0, "too_close_to_tell": 2}, "mean_difference": -0.102, "mean_absolute_difference_as_percent_of_the_mean_size": 8.0, "mean_absolute_difference_in_changes_between_members_as_percent_of_their_mean_size": 10.6}}}, {"quantity": "binding of the last atom, against a lone adatom, in eV", "methods_and_checks": ["Slab DFT in our DFT code, on the lowest flat and heaped clusters that a search with learned potentials and DFT found. Each semilocal method relaxed those, and any hybrid's or VASP's values are single points. A positive binding is a gain. One that breaks or much stretches a bond of the slab counts as reacted, and is used only where no other was found, or where most clusters react. A cluster is heaped if an atom sits on top of others, or stands over 1.2 Å above one and clearly further from the slab, so an upright one counts. Any other is called flat, and can be tilted, puckered or even three-dimensional. Either may be a saddle. This method missed our own marks against measurements. In r²SCAN+rVV10, dimers' binding on metals had a median error of 47% (0.09 eV; always guessing the measured median gives 34%), too strong in 6 of 14, with the right sign in 10 of 11 changes over 0.1 eV. Lone atoms' binding, nearly all on metals, had a median error of 26% (0.53 eV; always guessing the measured median gives 15%), too strong in 21 of 26, with the right sign in 48 of 62 changes over 0.1 eV. Whether the flat cluster of six is the lower gave the observed wetting in 50 of 59 pairs, and wrongly said 'wets' in 9 and 'does not wet' in 0, while guessing that metals alone are wetted gets 50. No nitride, silica or passivated face was among these. The search can miss a form's lowest cluster, and the slab, its mesh or a sheet's cell can be too small. A search of twice the effort from another seed, on 25 random pairs whose surface mostly stays intact, ended over 0.1 eV lower for 8 of 129 structures and as much higher for 1 (by at most 1.2 eV, or 11% of that one's binding against free atoms). It found 6 forms that the first hadn't, and missed 3. With a denser mesh (and a metal one layer thicker) or a wider sheet, the binding per atom of 12 clusters of four against free atoms moved by at most 0.09 eV (2%). Heaped less flat moved by at most 0.11 eV (10% of its mean size), but for one case whose new search missed the lowest heap, by 2.0 eV."], "members": [{"member": "2 atoms", "r²SCAN+rVV10": 0.18, "RPBE": 0.07, "PBEsol": 0.17}, {"member": "3 atoms", "r²SCAN+rVV10": 0.27, "RPBE": 0.16, "PBEsol": 0.28}, {"member": "4 atoms", "r²SCAN+rVV10": 0.35, "RPBE": 0.18, "PBEsol": 0.34}, {"member": "5 atoms", "r²SCAN+rVV10": 0.36, "RPBE": 0.24, "PBEsol": 0.35}, {"member": "6 atoms", "note": "Its own record lists doubts.", "r²SCAN+rVV10": 0.41, "RPBE": 0.28, "PBEsol": 0.39}], "agreement": {"margin": 0.05, "all methods": {"on_each_member's_sign": {"agree": 5, "disagree": 0}, "on_each_pair's_order": {"agree": 6, "disagree": 0, "too_close_to_tell": 4}}, "RPBE against r²SCAN+rVV10": {"on_each_member's_sign": {"agree": 5, "disagree": 0}, "on_each_pair's_order": {"agree": 7, "disagree": 0, "too_close_to_tell": 3}, "mean_difference": -0.128, "mean_absolute_difference_as_percent_of_the_mean_size": 40.8, "mean_absolute_difference_in_changes_between_members_as_percent_of_their_mean_size": 25.5}, "PBEsol against r²SCAN+rVV10": {"on_each_member's_sign": {"agree": 5, "disagree": 0}, "on_each_pair's_order": {"agree": 7, "disagree": 0, "too_close_to_tell": 3}, "mean_difference": -0.008, "mean_absolute_difference_as_percent_of_the_mean_size": 3.8, "mean_absolute_difference_in_changes_between_members_as_percent_of_their_mean_size": 10.9}}}, {"quantity": "energy per atom over the bulk metal, in eV", "methods_and_checks": ["Slab DFT in our DFT code, on the lowest flat and heaped clusters that a search with learned potentials and DFT found. Each semilocal method relaxed those, and any hybrid's or VASP's values are single points. A positive binding is a gain. One that breaks or much stretches a bond of the slab counts as reacted, and is used only where no other was found, or where most clusters react. A cluster is heaped if an atom sits on top of others, or stands over 1.2 Å above one and clearly further from the slab, so an upright one counts. Any other is called flat, and can be tilted, puckered or even three-dimensional. Either may be a saddle. This method missed our own marks against measurements. In r²SCAN+rVV10, dimers' binding on metals had a median error of 47% (0.09 eV; always guessing the measured median gives 34%), too strong in 6 of 14, with the right sign in 10 of 11 changes over 0.1 eV. Lone atoms' binding, nearly all on metals, had a median error of 26% (0.53 eV; always guessing the measured median gives 15%), too strong in 21 of 26, with the right sign in 48 of 62 changes over 0.1 eV. Whether the flat cluster of six is the lower gave the observed wetting in 50 of 59 pairs, and wrongly said 'wets' in 9 and 'does not wet' in 0, while guessing that metals alone are wetted gets 50. No nitride, silica or passivated face was among these. The search can miss a form's lowest cluster, and the slab, its mesh or a sheet's cell can be too small. A search of twice the effort from another seed, on 25 random pairs whose surface mostly stays intact, ended over 0.1 eV lower for 8 of 129 structures and as much higher for 1 (by at most 1.2 eV, or 11% of that one's binding against free atoms). It found 6 forms that the first hadn't, and missed 3. With a denser mesh (and a metal one layer thicker) or a wider sheet, the binding per atom of 12 clusters of four against free atoms moved by at most 0.09 eV (2%). Heaped less flat moved by at most 0.11 eV (10% of its mean size), but for one case whose new search missed the lowest heap, by 2.0 eV."], "members": [{"member": "2 atoms", "r²SCAN+rVV10": -0.37, "RPBE": -0.43, "PBEsol": -0.33}, {"member": "3 atoms", "r²SCAN+rVV10": -0.43, "RPBE": -0.47, "PBEsol": -0.4}, {"member": "4 atoms", "r²SCAN+rVV10": -0.48, "RPBE": -0.5, "PBEsol": -0.44}, {"member": "5 atoms", "r²SCAN+rVV10": -0.51, "RPBE": -0.52, "PBEsol": -0.47}, {"member": "6 atoms", "note": "Its own record lists doubts.", "r²SCAN+rVV10": -0.54, "RPBE": -0.55, "PBEsol": -0.5}], "agreement": {"margin": 0.04, "all methods": {"on_each_member's_sign": {"agree": 5, "disagree": 0}, "on_each_pair's_order": {"agree": 6, "disagree": 0, "too_close_to_tell": 4}}, "RPBE against r²SCAN+rVV10": {"on_each_member's_sign": {"agree": 5, "disagree": 0}, "on_each_pair's_order": {"agree": 6, "disagree": 0, "too_close_to_tell": 4}, "mean_difference": -0.028, "mean_absolute_difference_as_percent_of_the_mean_size": 6.0, "mean_absolute_difference_in_changes_between_members_as_percent_of_their_mean_size": 31.0}, "PBEsol against r²SCAN+rVV10": {"on_each_member's_sign": {"agree": 5, "disagree": 0}, "on_each_pair's_order": {"agree": 7, "disagree": 0, "too_close_to_tell": 3}, "mean_difference": 0.038, "mean_absolute_difference_as_percent_of_the_mean_size": 8.2, "mean_absolute_difference_in_changes_between_members_as_percent_of_their_mean_size": 4.8}}}]}